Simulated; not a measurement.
{"formula": "LaY15O24", "space_group": "C2", "property": "effective masses", "method": {"name": "r²SCAN without spin–orbit coupling or phonons, as the bare bands' conductivity masses, averaged over each edge's carriers at 300 K", "program": "The DFT code and BoltzTraP2 26.3.1", "known_error": "We have no test on bands as narrow as its holes', whose masses depend strongly on the functional, and whose real carriers often hop as small polarons, while in our tests the electrons' masses of 12 semiconductors were 8% off HSE06's."}, "notes": ["A carrier's mass is the harmonic mean over directions.", "The distance to the next band is the least at one k-point, among the states within 0.1 eV of the edge.", "Coordinates of k are in the reciprocal axes of the conventional cell.", "The remaining notes are on the crystal's structure and ground state.", "The gap in r²SCAN is typically 20 to 30% too narrow, by our tests."], "structure": {"cell": {"a": 15.03, "b": 10.663, "c": 10.654, "beta": 134.82}, "sites": [["La", "2a", 0, 0.0006, 0], ["Y", "2a", 0, 0.5058, 0], ["Y", "2b", 0, 0.4396, 0.5], ["Y", "2b", 0, 0.9404, 0.5], ["Y", "4c", 0.0324, 0.7202, 0.2847], ["Y", "4c", 0.0342, 0.2244, 0.7833], ["Y", "4c", 0.2473, 0.2197, 0.745], ["Y", "4c", 0.2476, 0.4712, 0.5282], ["Y", "4c", 0.2491, 0.4733, 0.033], ["Y", "4c", 0.2486, 0.7244, 0.7482], ["O", "4c", 0.1087, 0.0923, 0.7068], ["O", "4c", 0.1094, 0.3534, 0.0115], ["O", "4c", 0.1092, 0.5925, 0.5117], ["O", "4c", 0.1159, 0.8459, 0.2209], ["O", "4c", 0.117, 0.3217, 0.4773], ["O", "4c", 0.1201, 0.6255, 0.981], ["O", "4c", 0.1195, 0.8224, 0.7605], ["O", "4c", 0.1243, 0.1264, 0.2712], ["O", "4c", 0.1506, 0.5792, 0.2806], ["O", "4c", 0.151, 0.8633, 0.5222], ["O", "4c", 0.1537, 0.3634, 0.7831], ["O", "4c", 0.158, 0.0887, 0.0239]], "relaxed_in": "r²SCAN", "starting_structure": "a guess, made by putting other elements into another crystal's structure, and relaxing or resizing it with learned potentials"}, "values": {"electron_mass_mₑ": 0.61, "electron_masses_by_direction_mₑ": {"at 17° from a": 0.6, "along b": 0.61, "at 17° from the normal to the ab plane": 0.62}, "electron_density_of_states_mass_mₑ": 0.59, "effective_density_of_conduction_states_at_300_K_per_cm3": 1.1e+19, "conduction_bottom_at": "Γ", "distance_to_the_next_conduction_band_eV": 0.53, "hole_mass_mₑ": 5.8, "hole_masses_by_direction_mₑ": {"at 3° from the normal to the bc plane": 3.9, "at 3° from c": 6.3, "along b": 10}, "hole_density_of_states_mass_mₑ": 8.3, "effective_density_of_valence_states_at_300_K_per_cm3": 6e+20, "valence_top_at": "near k = (0, 0.57, 0)", "distance_to_the_next_valence_band_eV": 0.0}, "ground_state": {"method": "r²SCAN", "program": "dft", "energy_above_hull_meV_per_atom": 7, "magnetic_order": "none"}, "run_times": {"this_property": ["r²SCAN single point with band energies, 6 runs (40 atoms, 24 k-points): from 14 s (bands at 1 k-point) to 3.4 min (bands at 320 k-points) on 16 vCPUs (AMD EPYC), summing to 11 min.", "BoltzTraP2, band interpolation and Boltzmann transport (40 atoms, 15 bands, 480 irreducible k-points): 8 s on 4 vCPUs (AMD EPYC).", "Together these used 3.0 vCPU-hours."]}}